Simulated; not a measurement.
{"series": "Wet etching by F⁻, with 4 further water molecules: Si–OSiH₃, with F or OSiH₃ on the centre", "what_changes": "the number of OSiH₃ groups on the centre", "about": "These values are gathered from the members' own records, and the series may have further members that aren't given here. A pair of members is compared in the methods that have both. The methods disagree on it if two put it in opposite orders, each by more than any stated margin, and it's otherwise too close to tell if one is within that margin. Signs are counted likewise. A percentage is null where the mean size is within the margin. Agreement between methods doesn't show that they're right.", "quantities": [{"quantity": "the free-energy barrier at 25 °C, in kJ/mol, as the largest rise from the separate reactants, their complex or an intermediate", "methods_and_checks": ["Each cluster is a free molecule, whose name gives the bond that breaks after a dash, or as atoms 1 and 2 of its SMILES, and one step's rate isn't a film's etch rate. The functionals' values are def2-TZVPD single points by PySCF 2.15.1, in SMD water unless another continuum is named, on B3LYP-D4's structures, which a learned potential proposed, and with B3LYP-D4's vibrations. Any CCSD(T) is Psi4 1.11's DLPNO, with MP2's correction to the basis limit and ωB97M-V's solvation. The separate reactants are the cluster alone, and the etchant with its waters, each at 1 mol/L but for water, which is pure. Every method's barrier is along the path whose top is the lowest found by ωB97M-V, though it may start from a minimum beside that path, and every method's highest free energy is on that same path, which needn't be the lowest by the other methods. These calculations missed their check against measurements. ωB97M-V's barriers are 13 kJ/mol (17%) off on average for molecules in water, and order 49 of 53 clearly different pairs rightly, but its differences are about as far off as the measured ones are large. Against films' etch rates it's 27 kJ/mol (30%) off for Si, Ge and their compounds, and 44 (54%) too low for metals' oxides. It orders only 24 of 35 clear pairs of films rightly, and wrongly makes nitride faster than silica in dilute HF, and Ge slower than Si in H₂O₂."], "members": [{"member": "SiF₃–OSiH₃", "note": "Associative. Its record lists a doubt.", "ωB97M-V": 41.4, "PBE0-D3(BJ)": 43.9, "r²SCAN-D4": 36.5, "LC-ωPBE-D3(BJ)": 46.7, "CCSD(T)": 46.4, "ωB97M-V in C-PCM": 42.5}, {"member": "Si(OSiH₃)F₂–OSiH₃", "note": "Associative.", "ωB97M-V": 54.7, "PBE0-D3(BJ)": 57.6, "r²SCAN-D4": 36.6, "LC-ωPBE-D3(BJ)": 59.6, "ωB97M-V in C-PCM": 51.4}], "agreement": {"margin": 4.0, "all methods": {"on_each_member's_sign": {"agree": 2, "disagree": 0}, "on_each_pair's_order": {"agree": 0, "disagree": 0, "too_close_to_tell": 1}}, "PBE0-D3(BJ) against ωB97M-V": {"on_each_member's_sign": {"agree": 2, "disagree": 0}, "on_each_pair's_order": {"agree": 1, "disagree": 0}, "mean_difference": 2.7, "mean_absolute_difference_as_percent_of_the_mean_size": 5.6, "mean_absolute_difference_in_changes_between_members_as_percent_of_their_mean_size": 3.0}, "r²SCAN-D4 against ωB97M-V": {"on_each_member's_sign": {"agree": 2, "disagree": 0}, "on_each_pair's_order": {"agree": 0, "disagree": 0, "too_close_to_tell": 1}, "mean_difference": -11.5, "mean_absolute_difference_as_percent_of_the_mean_size": 23.9, "mean_absolute_difference_in_changes_between_members_as_percent_of_their_mean_size": 99.2}, "LC-ωPBE-D3(BJ) against ωB97M-V": {"on_each_member's_sign": {"agree": 2, "disagree": 0}, "on_each_pair's_order": {"agree": 1, "disagree": 0}, "mean_difference": 5.1, "mean_absolute_difference_as_percent_of_the_mean_size": 10.6, "mean_absolute_difference_in_changes_between_members_as_percent_of_their_mean_size": 3.0}, "ωB97M-V in C-PCM against ωB97M-V": {"on_each_member's_sign": {"agree": 2, "disagree": 0}, "on_each_pair's_order": {"agree": 1, "disagree": 0}, "mean_difference": -1.1, "mean_absolute_difference_as_percent_of_the_mean_size": 4.6, "mean_absolute_difference_in_changes_between_members_as_percent_of_their_mean_size": 33.1}}}, {"quantity": "the path's highest free energy above the separate reactants at 25 °C, in kJ/mol", "methods_and_checks": ["Each cluster is a free molecule, whose name gives the bond that breaks after a dash, or as atoms 1 and 2 of its SMILES, and one step's rate isn't a film's etch rate. The functionals' values are def2-TZVPD single points by PySCF 2.15.1, in SMD water unless another continuum is named, on B3LYP-D4's structures, which a learned potential proposed, and with B3LYP-D4's vibrations. Any CCSD(T) is Psi4 1.11's DLPNO, with MP2's correction to the basis limit and ωB97M-V's solvation. The separate reactants are the cluster alone, and the etchant with its waters, each at 1 mol/L but for water, which is pure. Every method's barrier is along the path whose top is the lowest found by ωB97M-V, though it may start from a minimum beside that path, and every method's highest free energy is on that same path, which needn't be the lowest by the other methods. These calculations missed their check against measurements. ωB97M-V's barriers are 13 kJ/mol (17%) off on average for molecules in water, and order 49 of 53 clearly different pairs rightly, but its differences are about as far off as the measured ones are large. Against films' etch rates it's 27 kJ/mol (30%) off for Si, Ge and their compounds, and 44 (54%) too low for metals' oxides. It orders only 24 of 35 clear pairs of films rightly, and wrongly makes nitride faster than silica in dilute HF, and Ge slower than Si in H₂O₂."], "members": [{"member": "SiF₃–OSiH₃", "ωB97M-V": 41.4, "PBE0-D3(BJ)": 43.9, "r²SCAN-D4": 36.5, "LC-ωPBE-D3(BJ)": 46.7, "CCSD(T)": 46.4, "ωB97M-V in C-PCM": 42.5}, {"member": "Si(OSiH₃)F₂–OSiH₃", "ωB97M-V": 54.7, "PBE0-D3(BJ)": 57.6, "r²SCAN-D4": 36.6, "LC-ωPBE-D3(BJ)": 59.6, "ωB97M-V in C-PCM": 51.2}], "agreement": {"margin": 4.0, "all methods": {"on_each_member's_sign": {"agree": 2, "disagree": 0}, "on_each_pair's_order": {"agree": 0, "disagree": 0, "too_close_to_tell": 1}}, "PBE0-D3(BJ) against ωB97M-V": {"on_each_member's_sign": {"agree": 2, "disagree": 0}, "on_each_pair's_order": {"agree": 1, "disagree": 0}, "mean_difference": 2.7, "mean_absolute_difference_as_percent_of_the_mean_size": 5.6, "mean_absolute_difference_in_changes_between_members_as_percent_of_their_mean_size": 3.0}, "r²SCAN-D4 against ωB97M-V": {"on_each_member's_sign": {"agree": 2, "disagree": 0}, "on_each_pair's_order": {"agree": 0, "disagree": 0, "too_close_to_tell": 1}, "mean_difference": -11.5, "mean_absolute_difference_as_percent_of_the_mean_size": 23.9, "mean_absolute_difference_in_changes_between_members_as_percent_of_their_mean_size": 99.2}, "LC-ωPBE-D3(BJ) against ωB97M-V": {"on_each_member's_sign": {"agree": 2, "disagree": 0}, "on_each_pair's_order": {"agree": 1, "disagree": 0}, "mean_difference": 5.1, "mean_absolute_difference_as_percent_of_the_mean_size": 10.6, "mean_absolute_difference_in_changes_between_members_as_percent_of_their_mean_size": 3.0}, "ωB97M-V in C-PCM against ωB97M-V": {"on_each_member's_sign": {"agree": 2, "disagree": 0}, "on_each_pair's_order": {"agree": 1, "disagree": 0}, "mean_difference": -1.2, "mean_absolute_difference_as_percent_of_the_mean_size": 4.8, "mean_absolute_difference_in_changes_between_members_as_percent_of_their_mean_size": 34.6}}}]}